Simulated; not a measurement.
{"series": "Adsorption of the hydrides of Si, P, S and Cl on Ge(100)-(2×1), with one Cl on each dimer atom, beyond DFT", "what_changes": "the element", "about": "These values are gathered from the members' own records, and the series may have further members that aren't given here. A pair of members is compared in the methods that have both. The methods disagree on it if two put it in opposite orders, each by more than any stated margin, and it's otherwise too close to tell if one is within that margin. Signs are counted likewise. A percentage is null where the mean size is within the margin. Agreement between methods doesn't show that they're right.", "quantities": [{"quantity": "adsorption energy, in eV", "methods_and_checks": ["Plane-wave PAW DFT, with one adsorbate in a periodic slab's cell. A learned potential proposed the poses, r²SCAN+rVV10 relaxed the best, and the other functionals took its lowest structure, which they relaxed again on metals and left as it was elsewhere, so another form may be lower in them. Each value is for the lowest structure found in which the adsorbate stays whole, counted from the clean slab and the free adsorbate, and is negative for binding. A member that reacted in every start, or in effect in its lowest structure, is missing. Reactions weren't searched for and no barrier was calculated, so a member with no remark on a lower product may be only metastable too. Members can also differ in their cell, as each one's coverage shows, and unlike surfaces in their slab's thickness and in how fully they're ended. The methods beyond DFT are single points on r²SCAN+rVV10's structures. The RPA takes the whole slab and PBEsol's orbitals, and rSE adds renormalised single excitations. A CCSD(T)-corrected value is RPA+rSE's on the slab, or failing that r²SCAN+rVV10's, plus CCSD(T)'s difference from it on a capped cluster."], "members": [{"member": "SiH4", "note": "0.8 per nm²; no bond to the surface; in r²SCAN+rVV10 its class is unchecked against measurements; in RPA+rSE its class is unchecked against measurements", "RPA+rSE": -0.15, "RPA": -0.11, "r²SCAN+rVV10": -0.13, "rev-vdW-DF2": -0.12, "RPBE-D3": -0.13, "HSE06-D3": -0.18, "ωB97M-V": -0.15}, {"member": "H2S", "note": "0.8 per nm²; no bond to the surface; in r²SCAN+rVV10 its class is unchecked against measurements; in RPA+rSE its class is unchecked against measurements", "RPA+rSE": -0.18, "RPA": -0.12, "r²SCAN+rVV10": -0.18, "rev-vdW-DF2": -0.15, "RPBE-D3": -0.16, "HSE06-D3": -0.19, "ωB97M-V": -0.17}, {"member": "HCl", "note": "0.8 per nm²; no bond to the surface; in r²SCAN+rVV10 its class is unchecked against measurements; in RPA+rSE its class is unchecked against measurements", "RPA+rSE": -0.16, "RPA": -0.12, "r²SCAN+rVV10": -0.16, "rev-vdW-DF2": -0.14, "RPBE-D3": -0.14, "HSE06-D3": -0.16, "ωB97M-V": -0.15}], "agreement": {"margin": 0.05, "all methods": {"on_each_member's_sign": {"agree": 3, "disagree": 0}, "on_each_pair's_order": {"agree": 0, "disagree": 0, "too_close_to_tell": 3}}, "RPA against RPA+rSE": {"on_each_member's_sign": {"agree": 3, "disagree": 0}, "on_each_pair's_order": {"agree": 0, "disagree": 0, "too_close_to_tell": 3}, "mean_difference": 0.0467, "mean_absolute_difference_as_percent_of_the_mean_size": 28.6, "mean_absolute_difference_in_changes_between_members_as_percent_of_their_mean_size": null}, "r²SCAN+rVV10 against RPA+rSE": {"on_each_member's_sign": {"agree": 3, "disagree": 0}, "on_each_pair's_order": {"agree": 0, "disagree": 0, "too_close_to_tell": 3}, "mean_difference": 0.00667, "mean_absolute_difference_as_percent_of_the_mean_size": 4.1, "mean_absolute_difference_in_changes_between_members_as_percent_of_their_mean_size": null}, "rev-vdW-DF2 against RPA+rSE": {"on_each_member's_sign": {"agree": 3, "disagree": 0}, "on_each_pair's_order": {"agree": 0, "disagree": 0, "too_close_to_tell": 3}, "mean_difference": 0.0267, "mean_absolute_difference_as_percent_of_the_mean_size": 16.3, "mean_absolute_difference_in_changes_between_members_as_percent_of_their_mean_size": null}, "RPBE-D3 against RPA+rSE": {"on_each_member's_sign": {"agree": 3, "disagree": 0}, "on_each_pair's_order": {"agree": 0, "disagree": 0, "too_close_to_tell": 3}, "mean_difference": 0.02, "mean_absolute_difference_as_percent_of_the_mean_size": 12.2, "mean_absolute_difference_in_changes_between_members_as_percent_of_their_mean_size": null}, "HSE06-D3 against RPA+rSE": {"on_each_member's_sign": {"agree": 3, "disagree": 0}, "on_each_pair's_order": {"agree": 0, "disagree": 0, "too_close_to_tell": 3}, "mean_difference": -0.0133, "mean_absolute_difference_as_percent_of_the_mean_size": 8.2, "mean_absolute_difference_in_changes_between_members_as_percent_of_their_mean_size": null}, "ωB97M-V against RPA+rSE": {"on_each_member's_sign": {"agree": 3, "disagree": 0}, "on_each_pair's_order": {"agree": 0, "disagree": 0, "too_close_to_tell": 3}, "mean_difference": 0.00667, "mean_absolute_difference_as_percent_of_the_mean_size": 4.1, "mean_absolute_difference_in_changes_between_members_as_percent_of_their_mean_size": null}}}]}